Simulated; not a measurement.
{"material": "Pnma SrY₂O₄(100) on P-3m1 Pd₃P₂S₈(0001)", "family": "junctions of semiconductors and insulators", "design": {"substrate": "Pd3P2S8", "film": "SrY2O4", "fit": 1}, "method": "One abrupt interface between two stoichiometric slabs in vacuum, at 0 K, with the film strained to the substrate. Indices are on the axes of each space group's standard setting. Each crystal was relaxed beforehand in r²SCAN+rVV10 in VASP. The learned potential PET-MAD ranked its faces and endings, and with D3 chose the arrangement, and but for magnetic metals and some other magnets set the film's thinning and inner displacements and each slab's far face, which DFT holds as they are. r²SCAN+rVV10 in our DFT code (PAW, 480 eV, dipole correction) relaxed up to 6 Å on each side of the interface, and the same atoms of each slab alone, for up to three pairs of endings. The values are those of the pair with the highest work of separation less the cost of its two cuts, which is the potential's less what the bare slabs gain in DFT. Band edges are those of the unstrained bulk crystals in HSE06, plus any spin–orbit shift from r²SCAN in VASP, lined up by the atoms' potentials in each slab's middle, and followed to the interface along any field there.", "check_against_measurements": {"summary": "The valence offsets were compared with published measurements on 103 pairs, whatever face was measured, and the conduction offsets on 40, many of them derived from measured gaps. They were 0.91 and 0.93 eV off (root mean square). Half of the valence offsets were within 0.38 eV, but 19 missed by over 1 eV, and the worst by 3.9 eV. Sorted afterwards, those with a face that is said to be made neutral by a partly filled plane, or with a warning of a field, did no better than predicting no change, and those with a gap of over 6 eV were about 1.2 eV off. The work and the dipole are unchecked. About a fifth of the library was added after this comparison: most of its magnets, ordered alloys and semimetals, every crystal of over 24 atoms, and those with Pr, Nd or a noble gas.", "properties": {"valence offset": {"bar": "missed, with a mean error in a change of 0.92 eV, against a bar of 0.35 and 1.76 for predicting no change", "least_change_taken_as_resolved": "0.95 eV"}, "conduction offset": {"bar": "missed, with a mean error in a change of 0.70 eV, against a bar of 0.35 and 1.42 for predicting no change", "least_change_taken_as_resolved": "0.95 eV"}}}, "warnings": ["Only those faces of SrY₂O₄ that have small cells were tried, so it may have one of lower energy.", "Nothing tests how far the two crystals would react in time, or whether this interface could be grown. Other faces, endings or oxygen contents can give very different values."], "caution": "Some of these results are doubtful; see the notes after them.", "substrate": {"formula": "Pd3P2S8", "space_group": "P-3m1", "lattice_lengths_A": [6.863, 6.863, 7.261], "face": "(0001)", "cells_in_the_ending": 1, "outer_planes_before_relaxing": "S, P at 1.9 Å, S₃ at 3.0 Å", "on_the_relaxed_bare_face": "each element's outermost atom lies at a depth of 0.0 Å for S, 1.9 Å for P and 4.3 Å for Pd", "hse06_gap_eV": 2.52, "r2scan_rvv10_gap_without_spin_orbit_coupling_eV": 1.69, "spin_orbit_coupling_included": true, "bare_ionisation_energy_eV": 7.01, "bare_electron_affinity_eV": 4.49}, "film": {"formula": "SrY2O4", "space_group": "Pnma", "lattice_lengths_A": [10.03, 3.404, 11.889], "face": "(100)", "cells_in_the_ending": 1, "outer_planes_before_relaxing": "Sr, O at 0.4 Å, O at 1.2 Å, Y₂O at 1.7 Å (the cut goes through a plane of Sr₂, and leaves it partly filled, with Sr)", "on_the_relaxed_bare_face": "each element's outermost atom lies at a depth of 0.0 Å for Sr, 0.2 Å for O and 1.4 Å for Y", "note": "The lattice lengths are the unstrained crystal's, and the bare levels the strained film's.", "hse06_gap_eV": 5.3, "r2scan_rvv10_gap_without_spin_orbit_coupling_eV": 4.25, "spin_orbit_coupling_included": true, "bare_ionisation_energy_eV": 5.06, "bare_electron_affinity_eV": -0.24}, "fit": "2 cells of SrY₂O₄(100) on 2 of Pd₃P₂S₈(0001), with [010] along [11-20], in 81.6 Å² and 190 atoms; the film is strained by +0.8% and +0.0% in the plane and −0.3% along its normal", "values": {"valence_offset_eV": 1.21, "conduction_offset_eV": 3.99, "work_of_separation_J_per_m2": 0.2, "shortest_distance_across_A": 2.55, "interface_dipole_eV": -0.74, "alignment": "staggered (type II), with the lower conduction edge in Pd₃P₂S₈ and the higher valence edge in SrY₂O₄"}, "standard_errors": {}, "definitions": {"valence_offset_eV": "The film's valence edge less the substrate's.", "conduction_offset_eV": "The film's conduction edge less the substrate's.", "work_of_separation_J_per_m2": "The energy to part the interface into two relaxed slabs, with the film still strained.", "shortest_distance_across_A": "The shortest distance between an atom of the substrate and one of the film.", "interface_dipole_eV": "How far joining raises the film's levels against the substrate's, from where a common vacuum level puts them."}, "search": ["the learned potential PET-MAD, with D3's dispersion, relaxed 32 placings, and has a work of separation of 0.44 J/m² for this one", "Pd₃P₂S₈ ends, before relaxing and in one cell of its face, in S, P at 1.9 Å, S₃ at 3.0 Å", "SrY₂O₄ ends, before relaxing and in one cell of its face, in Sr, O at 0.4 Å, O at 1.2 Å, Y₂O at 1.7 Å (the cut goes through a plane of Sr₂, and leaves it partly filled, with Sr)"], "other_endings": [], "bonding": "shortest distance across 2.55 Å (O–S, the film's atom first); contacts within 1.17 times their covalent radii and 0.7 Å of both atoms' shortest: Sr–S 2.5 per nm² at 3.15–3.18 Å", "structure": {"cell_A": [[6.863, 0.0, 0.0], [0.0, 11.887, 0.0], [0.0, 0.0, 57.6]], "symbols": "S P S S S Pd Pd Pd S S S P S S P S S S Pd Pd Pd S S S P S S P S S S Pd Pd Pd S S S P S S P S S S Pd Pd Pd S S S P S S P S S S Pd Pd Pd S S S P S S P S S S Pd Pd Pd S S S P S Sr O O Y Y O O O O Y Y O O Sr Sr O O Y Y O O O O Y Y O O Sr Sr O O Y Y O O O O Y Y O O Sr Sr O O Y Y O O O O Y Y O O Sr Sr O O Y Y O O O O Y Y O O Sr Sr O O Y Y O O O O Y Y O O Sr Sr O O Y Y O O O O Y Y O O Sr Sr O O Y Y O O O O Y Y O O Sr", "substrate_atoms": 78, "positions_from_the_learned_potential_A": [[3.43, 1.98, 6.76], [3.43, 1.99, 8.65], [3.43, 3.82, 9.72], [1.84, 1.07, 9.72], [5.02, 1.07, 9.72], [5.15, 2.98, 11.08], [1.71, 2.98, 11.08], [6.86, 5.94, 11.08], [0.0, 2.13, 12.43], [1.58, 4.88, 12.43], [5.28, 4.88, 12.43], [-0.0, 3.96, 13.49], [3.43, 1.98, 14.02], [-0.0, 3.96, 15.4], [3.43, 1.98, 15.92], [3.43, 3.81, 16.98], [1.85, 1.07, 16.98], [5.02, 1.07, 16.98], [5.15, 2.97, 18.34], [1.72, 2.97, 18.34], [-0.0, 5.94, 18.34], [-0.0, 2.13, 19.7], [1.59, 4.88, 19.7], [5.28, 4.88, 19.7], [-0.0, 3.96, 20.75], [3.43, 1.98, 21.28], [-0.0, 3.96, 22.66], [3.43, 1.98, 23.18], [3.44, 3.81, 24.25], [1.84, 1.07, 24.22], [5.03, 1.07, 24.23], [5.12, 2.94, 25.6], [1.74, 2.94, 25.59], [0.0, 5.96, 25.64], [0.0, 2.03, 26.91], [1.61, 4.86, 26.99], [5.27, 4.85, 27.0], [0.01, 3.85, 27.87], [0.05, 3.81, 29.85], [6.86, 7.92, 6.76], [0.0, 7.93, 8.65], [0.0, 9.76, 9.72], [5.27, 7.01, 9.72], [1.59, 7.01, 9.72], [1.72, 8.92, 11.08], [5.14, 8.92, 11.08], [3.43, 0.0, 11.08], [3.43, 8.07, 12.43], [5.02, 10.82, 12.43], [1.84, 10.82, 12.43], [3.43, 9.91, 13.49], [-0.0, 7.92, 14.02], [3.43, 9.91, 15.4], [-0.0, 7.92, 15.92], [6.86, 9.76, 16.98], [5.28, 7.01, 16.98], [1.59, 7.01, 16.98], [1.72, 8.92, 18.34], [5.15, 8.92, 18.34], [3.43, 0.0, 18.34], [3.43, 8.07, 19.7], [5.02, 10.82, 19.7], [1.85, 10.82, 19.7], [3.43, 9.91, 20.75], [-0.0, 7.92, 21.28], [3.43, 9.91, 22.66], [-0.0, 7.92, 23.18], [6.86, 9.74, 24.29], [5.28, 7.01, 24.3], [1.58, 7.01, 24.29], [1.71, 8.91, 25.66], [5.15, 8.92, 25.66], [3.43, 0.01, 25.57], [3.43, 8.15, 27.11], [5.03, 10.86, 26.94], [1.82, 10.86, 26.93], [3.43, 10.08, 28.05], [3.42, 10.41, 29.93], [0.08, 0.12, 50.84], [5.23, 1.84, 50.61], [5.23, 10.32, 49.94], [0.08, 2.86, 49.39], [0.08, 8.81, 49.22], [0.08, 5.01, 49.22], [5.23, 7.67, 48.61], [0.08, 0.74, 48.41], [5.23, 3.18, 47.83], [5.23, 11.46, 47.76], [5.23, 5.49, 47.95], [0.08, 9.87, 47.34], [0.08, 6.27, 46.44], [5.23, 8.22, 46.06], [0.08, 2.44, 46.08], [5.23, 0.27, 45.68], [5.23, 3.92, 44.83], [0.08, 11.42, 44.36], [0.08, 5.48, 44.33], [0.08, 9.16, 44.3], [5.23, 6.72, 43.71], [0.08, 1.57, 43.43], [5.23, 11.02, 42.83], [5.23, 2.81, 42.81], [5.23, 8.76, 42.78], [0.08, 4.37, 42.3], [0.08, 7.99, 41.45], [5.23, 5.9, 41.08], [0.08, 11.85, 41.05], [5.23, 2.05, 40.69], [5.23, 10.31, 39.84], [0.08, 2.82, 39.36], [0.08, 8.75, 39.33], [0.08, 5.08, 39.31], [5.23, 7.51, 38.71], [0.08, 0.78, 38.43], [5.23, 3.21, 37.83], [5.23, 11.42, 37.81], [5.23, 5.47, 37.78], [0.08, 9.86, 37.3], [0.08, 6.22, 36.5], [5.23, 8.38, 36.02], [0.08, 2.28, 36.04], [5.23, 0.32, 35.71], [5.21, 3.92, 34.81], [0.08, 11.43, 34.15], [0.08, 5.53, 34.38], [0.08, 9.13, 34.3], [5.24, 6.73, 33.79], [0.08, 1.73, 33.52], [5.23, 10.95, 32.9], [5.23, 2.89, 32.9], [5.23, 8.79, 32.72], [0.08, 4.43, 32.38], [0.08, 7.77, 31.53], [5.24, 6.05, 31.21], [3.52, 0.12, 50.84], [1.8, 1.84, 50.61], [1.79, 10.32, 49.94], [3.51, 2.86, 49.39], [3.51, 8.81, 49.22], [3.51, 5.01, 49.22], [1.8, 7.67, 48.61], [3.51, 0.74, 48.41], [1.8, 3.18, 47.83], [1.8, 11.46, 47.76], [1.8, 5.49, 47.95], [3.51, 9.87, 47.34], [3.51, 6.27, 46.44], [1.8, 8.22, 46.06], [3.52, 2.44, 46.08], [1.8, 0.27, 45.68], [1.8, 3.92, 44.83], [3.51, 11.42, 44.36], [3.51, 5.48, 44.33], [3.51, 9.16, 44.3], [1.8, 6.72, 43.71], [3.51, 1.57, 43.43], [1.8, 11.02, 42.83], [1.8, 2.81, 42.81], [1.8, 8.76, 42.78], [3.51, 4.37, 42.3], [3.51, 7.99, 41.45], [1.8, 5.9, 41.08], [3.51, 11.85, 41.05], [1.8, 2.05, 40.69], [1.8, 10.31, 39.84], [3.51, 2.82, 39.36], [3.51, 8.75, 39.33], [3.51, 5.08, 39.31], [1.8, 7.51, 38.71], [3.51, 0.78, 38.43], [1.8, 3.21, 37.83], [1.8, 11.42, 37.81], [1.8, 5.47, 37.78], [3.51, 9.86, 37.3], [3.51, 6.21, 36.47], [1.8, 8.38, 36.02], [3.51, 2.29, 36.04], [1.8, 0.32, 35.71], [1.81, 3.92, 34.81], [3.52, 11.43, 34.16], [3.51, 5.54, 34.34], [3.51, 9.13, 34.3], [1.79, 6.73, 33.79], [3.52, 1.74, 33.53], [1.8, 10.95, 32.9], [1.8, 2.89, 32.9], [1.8, 8.79, 32.71], [3.51, 4.39, 32.22], [3.51, 7.68, 31.59], [1.78, 6.04, 31.2]], "relaxed_positions_A": [[3.43, 1.98, 6.76], [3.43, 1.99, 8.65], [3.43, 3.82, 9.72], [1.84, 1.07, 9.72], [5.02, 1.07, 9.72], [5.15, 2.98, 11.08], [1.71, 2.98, 11.08], [6.86, 5.94, 11.08], [0.0, 2.13, 12.43], [1.58, 4.88, 12.43], [5.28, 4.88, 12.43], [0.0, 3.96, 13.49], [3.43, 1.98, 14.02], [0.0, 3.96, 15.4], [3.43, 1.98, 15.92], [3.43, 3.81, 16.98], [1.85, 1.07, 16.98], [5.02, 1.07, 16.98], [5.15, 2.97, 18.34], [1.72, 2.97, 18.34], [0.0, 5.94, 18.34], [0.0, 2.13, 19.7], [1.59, 4.88, 19.7], [5.28, 4.88, 19.7], [0.0, 3.96, 20.75], [3.43, 1.98, 21.28], [0.0, 3.96, 22.66], [3.43, 1.98, 23.18], [3.43, 3.82, 24.22], [1.83, 1.06, 24.2], [5.03, 1.06, 24.2], [5.14, 2.96, 25.57], [1.72, 2.96, 25.56], [0.0, 5.95, 25.61], [0.0, 2.07, 26.88], [1.6, 4.86, 26.96], [5.28, 4.85, 26.98], [0.01, 3.88, 27.94], [0.04, 3.82, 29.88], [6.86, 7.92, 6.76], [0.0, 7.93, 8.65], [0.0, 9.76, 9.72], [5.27, 7.01, 9.72], [1.59, 7.01, 9.72], [1.72, 8.92, 11.08], [5.14, 8.92, 11.08], [3.43, 0.0, 11.08], [3.43, 8.07, 12.43], [5.02, 10.82, 12.43], [1.84, 10.82, 12.43], [3.43, 9.91, 13.49], [0.0, 7.92, 14.02], [3.43, 9.91, 15.4], [0.0, 7.92, 15.92], [6.86, 9.76, 16.98], [5.28, 7.01, 16.98], [1.59, 7.01, 16.98], [1.72, 8.92, 18.34], [5.15, 8.92, 18.34], [3.43, 0.0, 18.34], [3.43, 8.07, 19.7], [5.02, 10.82, 19.7], [1.85, 10.82, 19.7], [3.43, 9.91, 20.75], [0.0, 7.92, 21.28], [3.43, 9.91, 22.66], [0.0, 7.92, 23.18], [6.86, 9.76, 24.25], [5.28, 7.01, 24.27], [1.59, 7.01, 24.27], [1.71, 8.94, 25.63], [5.14, 8.94, 25.63], [3.43, 0.01, 25.55], [3.42, 8.17, 27.05], [5.02, 10.87, 26.92], [1.83, 10.87, 26.92], [3.43, 10.08, 28.09], [3.43, 10.34, 29.95], [0.09, 0.12, 50.89], [5.23, 1.83, 50.65], [5.23, 10.32, 49.98], [0.08, 2.86, 49.44], [0.08, 8.81, 49.26], [0.08, 5.01, 49.27], [5.23, 7.67, 48.65], [0.08, 0.73, 48.45], [5.23, 3.17, 47.87], [5.23, 11.45, 47.81], [5.23, 5.48, 47.99], [0.08, 9.86, 47.38], [0.08, 6.26, 46.48], [5.23, 8.22, 46.11], [0.09, 2.44, 46.12], [5.23, 0.26, 45.72], [5.23, 3.91, 44.88], [0.08, 11.41, 44.4], [0.08, 5.47, 44.37], [0.08, 9.15, 44.35], [5.23, 6.72, 43.75], [0.08, 1.56, 43.47], [5.23, 11.02, 42.87], [5.23, 2.81, 42.85], [5.23, 8.76, 42.82], [0.08, 4.37, 42.34], [0.08, 7.99, 41.49], [5.23, 5.9, 41.13], [0.08, 11.84, 41.09], [5.23, 2.04, 40.73], [5.23, 10.31, 39.88], [0.08, 2.81, 39.4], [0.08, 8.75, 39.37], [0.08, 5.07, 39.35], [5.23, 7.5, 38.75], [0.08, 0.77, 38.47], [5.23, 3.2, 37.87], [5.23, 11.41, 37.85], [5.23, 5.47, 37.82], [0.08, 9.86, 37.34], [0.08, 6.23, 36.51], [5.23, 8.37, 36.12], [0.08, 2.26, 36.13], [5.24, 0.31, 35.72], [5.22, 3.91, 34.86], [0.08, 11.43, 34.2], [0.08, 5.5, 34.44], [0.08, 9.12, 34.34], [5.23, 6.67, 33.78], [0.08, 1.71, 33.54], [5.22, 10.94, 32.92], [5.22, 2.86, 32.98], [5.24, 8.78, 32.8], [0.09, 4.39, 32.37], [0.08, 7.78, 31.56], [5.23, 6.04, 31.35], [3.52, 0.12, 50.89], [1.8, 1.83, 50.65], [1.8, 10.32, 49.98], [3.51, 2.86, 49.44], [3.52, 8.81, 49.26], [3.51, 5.01, 49.27], [1.8, 7.67, 48.65], [3.52, 0.73, 48.45], [1.8, 3.17, 47.87], [1.8, 11.45, 47.81], [1.8, 5.48, 47.99], [3.51, 9.86, 47.38], [3.51, 6.26, 46.48], [1.8, 8.22, 46.11], [3.52, 2.44, 46.12], [1.8, 0.26, 45.72], [1.8, 3.91, 44.88], [3.51, 11.41, 44.4], [3.51, 5.47, 44.37], [3.52, 9.15, 44.35], [1.8, 6.72, 43.75], [3.51, 1.56, 43.47], [1.8, 11.02, 42.87], [1.8, 2.81, 42.85], [1.8, 8.76, 42.82], [3.51, 4.37, 42.34], [3.52, 7.99, 41.49], [1.8, 5.9, 41.13], [3.51, 11.84, 41.09], [1.8, 2.04, 40.73], [1.8, 10.31, 39.88], [3.51, 2.81, 39.4], [3.51, 8.75, 39.37], [3.51, 5.07, 39.35], [1.8, 7.5, 38.75], [3.52, 0.77, 38.47], [1.8, 3.2, 37.87], [1.8, 11.41, 37.85], [1.8, 5.47, 37.82], [3.52, 9.86, 37.34], [3.51, 6.22, 36.49], [1.8, 8.37, 36.12], [3.51, 2.27, 36.13], [1.79, 0.3, 35.72], [1.81, 3.91, 34.86], [3.51, 11.42, 34.22], [3.51, 5.5, 34.42], [3.51, 9.11, 34.35], [1.8, 6.67, 33.77], [3.51, 1.7, 33.57], [1.81, 10.94, 32.92], [1.81, 2.86, 32.98], [1.79, 8.78, 32.8], [3.51, 4.37, 32.26], [3.51, 7.76, 31.58], [1.8, 6.05, 31.33]], "largest_force_eV_per_A": 0.05}, "notes_on_the_results": {"warnings": ["SrY₂O₄'s bare levels, and so the dipole, are those of its partly filled plane, and may be far from a real surface's. So may the line-up, where the crystals hardly bond."]}, "run_times": ["structure search with the learned potential PET-MAD and D3 (190 atoms): 516 s on 16 vCPUs (AMD EPYC).", "r²SCAN+rVV10 potentials and edges of a bulk crystal in our DFT code, 2 runs (13 to 28 atoms): 9 to 12 s each on 16 vCPUs (AMD EPYC, Intel Xeon).", "HSE06 band edges of a bulk crystal in our DFT code (13 atoms): 12 s on 16 vCPUs (AMD EPYC).", "HSE06 band edges of a bulk crystal in our DFT code (28 atoms): 7 s on 60 vCPUs (AMD EPYC).", "r²SCAN+rVV10 relaxation of a slab in our DFT code, 3 runs (78 to 190 atoms): 40 to 564 s each on 16 vCPUs (AMD EPYC).", "r²SCAN+rVV10 single point of a slab in our DFT code, 3 runs (78 to 190 atoms): 88 to 324 s each on 16 vCPUs (AMD EPYC, Intel Xeon)."]}